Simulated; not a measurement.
{"formula": "Ca4GaSb", "space_group": "Pnma", "property": "band gap", "method": {"name": "HSE06, without phonons or spin–orbit coupling, but for the values that name the coupling", "program": "dft", "known_error": "In our tests on 27 semiconductors to which it gave under 1 eV, HSE06 missed the measured gap by 0.2 eV on average."}, "notes": ["HSE06's band edges were sought on its k-mesh, at points where the ground state's bands lie at or near their edges, and where its own levels pointed to a narrower gap. So a place that symmetry doesn't fix is usually taken from those bands, and is only rough.", "The change that spin–orbit coupling makes to the gap is from HSE06 made self-consistent with it.", "Coordinates of k are in the reciprocal axes of the conventional cell."], "caution": "The crystal's structure or ground state is in some doubt; see the notes after the results.", "values": {"band_gap_eV": 0.29, "gap_type": "indirect", "valence_top_at": "zone-boundary point k = (0.5, 0, 0)", "conduction_bottom_at": "near k = (0, 0.42, 0)", "least_direct_gap_eV": 0.34, "least_direct_gap_at": "Γ", "band_gap_with_spin_orbit_eV": 0.29, "least_direct_gap_with_spin_orbit_eV": 0.34}, "structure": {"cell": {"a": 8.102, "b": 4.862, "c": 18.623}, "sites": [["Ca", "4c", 0.0118, 0.25, 0.0647], ["Ca", "4c", 0.035, 0.25, 0.7796], ["Ca", "4c", 0.1324, 0.25, 0.354], ["Ca", "4c", 0.1433, 0.25, 0.5576], ["Ga", "4c", 0.2416, 0.25, 0.9341], ["Sb", "4c", 0.2603, 0.25, 0.192]], "relaxed_in": "r²SCAN", "starting_structure": "a guess, made by putting other elements into another crystal's structure, and relaxing or resizing it with learned potentials"}, "ground_state": {"method": "r²SCAN", "program": "dft", "energy_above_hull_meV_per_atom": 0, "band_gap_eV": 0.14, "band_gap_with_spin_orbit_eV": 0.14, "magnetic_order": "none"}, "notes_on_the_results": {"notes": ["The coupling changes the ground state's gap by at most a third, and on average narrows its direct gaps by under a third of the least one, so the bands are taken not to be inverted by it.", "The remaining notes are on the crystal's structure and ground state.", "The ground state's band edges weren't searched for again with spin–orbit coupling, so its gap with that may be too wide."]}, "run_times": {"this_property": ["HSE06 single point with band energies, 5 runs (24 atoms): from 25 s (18 k-points, bands at 8 k-points) to 2.5 min (18 k-points, bands at 5 k-points) on 32 vCPUs, summing to 4.4 min.", "HSE06 single point with band energies, 3 runs (24 atoms, 6 k-points): from 21 s (bands at 5 k-points) to 42 s (bands at 8 k-points) on 16 vCPUs, summing to 89 s.", "HSE06+SOC single point with band energies, 2 runs (24 atoms, 18 k-points): 8.3 min (bands at 3 k-points) and 10 min (bands at 5 k-points) on 8 vCPUs (AMD EPYC).", "Together these used 5.2 vCPU-hours."]}}